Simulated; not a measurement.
{"material": "I-42d CuGaSe₂(101) on Pmn2₁ Ag₃PS₄(010)", "family": "junctions of semiconductors and insulators", "design": {"substrate": "Ag3PS4", "film": "CuGaSe2", "fit": 1}, "method": "One abrupt interface between two stoichiometric slabs in vacuum, at 0 K, with the film strained to the substrate. Each crystal was relaxed beforehand in r²SCAN+rVV10 in VASP. The learned potential PET-MAD ranked its faces and endings, and with D3 chose the arrangement, and but for a ferromagnet set the film's thinning and inner displacements and each slab's far face, which DFT holds as they are. r²SCAN+rVV10 in our DFT code (PAW, 480 eV, dipole correction) relaxed up to 6 Å on each side of the interface, and the same atoms of each slab alone, for up to three pairs of endings. The values are those of the pair with the highest work of separation less what its two cuts cost in the potential. Band edges are those of the unstrained bulk crystals in HSE06, plus any spin–orbit shift from r²SCAN in VASP, lined up by the atoms' potentials in each slab's middle, and followed to the interface along any field there.", "check_against_measurements": {"summary": "The valence offsets were compared with published measurements on 103 pairs, whatever face was measured, and the conduction offsets on 40, many of them derived from measured gaps. They were 0.91 and 0.93 eV off (root mean square). Half of the valence offsets were within 0.38 eV, but 19 missed by over 1 eV, and the worst by 3.9 eV. Sorted afterwards, those with a face that is said to be made neutral by a partly filled plane, or with a warning of a field, did no better than predicting no change, and those with a gap of over 6 eV were about 1.2 eV off. The work and the dipole are unchecked. About a fifth of the library was added after this comparison: most of its magnets, ordered alloys and semimetals, every crystal of over 24 atoms, and those with Pr, Nd or a noble gas.", "properties": {"valence offset": {"bar": "missed, with a mean error in a change of 0.92 eV, against a bar of 0.35 and 1.76 for predicting no change", "least_change_taken_as_resolved": "0.95 eV"}, "conduction offset": {"bar": "missed, with a mean error in a change of 0.70 eV, against a bar of 0.35 and 1.42 for predicting no change", "least_change_taken_as_resolved": "0.95 eV"}}}, "known_limit": "Where a line on other endings gives only their values, their warnings weren't printed. Such an ending may have a field, charge in its bands, next to no gap or rearranged atoms, as about half of those in a test of junctions did. Our DFT code often warns that a k-mesh, which is shifted off Γ, lacks the crystal's symmetry. For 107 bulk crystals with that warning, the HSE06 gaps were within 0.1 eV of VASP's. Its effect on the slabs is untested.", "warnings": ["Nothing tests whether the two crystals would react, or whether this interface could be grown. Other faces, endings or oxygen contents can give very different values."], "caution": "Some of these results are doubtful; see the notes after them.", "substrate": {"formula": "Ag3PS4", "space_group": "Pmn2_1", "lattice_lengths_A": [7.557, 6.855, 6.489], "face": "(010)", "cells_in_the_ending": 1, "outer_planes_before_relaxing": "S₂, Ag₂ at 0.3 Å, PS at 1.0 Å, Ag at 1.4 Å", "hse06_gap_eV": 2.3, "spin_orbit_coupling_included": true, "bare_ionisation_energy_eV": 6.17, "bare_electron_affinity_eV": 3.88}, "film": {"formula": "CuGaSe2", "space_group": "I-42d", "lattice_lengths_A": [5.594, 5.594, 11.04], "face": "(101)", "cells_in_the_ending": 1, "outer_planes_before_relaxing": "Cu, Se at 0.6 Å, Cu at 1.2 Å, Se at 1.9 Å", "hse06_gap_eV": 1.36, "spin_orbit_coupling_included": true, "bare_ionisation_energy_eV": 5.51, "bare_electron_affinity_eV": 4.15}, "fit": "3 cells of CuGaSe₂(101) on 2 of Ag₃PS₄(010), with [11-1] along [001], in 98.1 Å² and 248 atoms; the film is strained by −1.1% and −4.5% in the plane and +2.7% along its normal", "values": {"valence_offset_eV": 0.59, "conduction_offset_eV": -0.34, "work_of_separation_J_per_m2": 0.36, "shortest_distance_across_A": 2.14, "interface_dipole_eV": -0.08, "alignment": "straddling (type I), with the lower conduction edge in CuGaSe₂ and the higher valence edge in CuGaSe₂"}, "standard_errors": {}, "definitions": {"valence_offset_eV": "The film's valence edge less the substrate's.", "conduction_offset_eV": "The film's conduction edge less the substrate's.", "work_of_separation_J_per_m2": "The energy to part the interface into two relaxed slabs, with the film still strained.", "shortest_distance_across_A": "The shortest distance between an atom of the substrate and one of the film.", "interface_dipole_eV": "How far joining raises the film's levels against the substrate's, from where a common vacuum level puts them."}, "search": ["the learned potential PET-MAD, with D3's dispersion, relaxed 32 placings of 2 pairs of endings, and has a work of separation of 0.37 J/m² for this one", "Ag₃PS₄ ends, before relaxing and in one cell of its face, in S₂, Ag₂ at 0.3 Å, PS at 1.0 Å, Ag at 1.4 Å", "CuGaSe₂ ends, before relaxing and in one cell of its face, in Cu, Se at 0.6 Å, Cu at 1.2 Å, Se at 1.9 Å"], "other_endings": ["in the same DFT with CuGaSe₂ ending in Se, Ga at 0.6 Å, Se at 1.3 Å, Ga at 1.9 Å, which ranks 0.09 J/m² behind: valence offset +0.81 eV, conduction offset −0.12 eV, dipole +0.23 eV and work of separation 0.29 J/m²"], "bonding": "shortest distance across 2.14 Å (Cu–S, the film's atom first); contacts within 1.17 times their covalent radii and 0.7 Å of both atoms' shortest: Cu–S 4.1 per nm² at 2.14–2.39 Å, Se–Ag 4.1 per nm² at 2.68–3.02 Å, Cu–Ag 2.0 per nm² at 2.73–2.80 Å", "structure": {"cell_A": [[6.489, 0.0, 0.0], [0.0, 15.114, 0.0], [0.0, 0.0, 64.8]], "symbols": "S S Ag Ag P S Ag S S Ag S P Ag Ag S S S S Ag Ag P S Ag S S Ag S P Ag Ag S S S S Ag Ag P S Ag S S Ag S P Ag Ag S S S S Ag Ag P S Ag S S Ag S P Ag Ag S S S S Ag Ag P S Ag S S Ag S P Ag Ag S S S S Ag Ag P S Ag S S Ag S P Ag Ag S S S S Ag Ag P S Ag S S Ag S P Ag Ag S S S S Ag Ag P S Ag S S Ag S P Ag Ag S S Se Ga Se Ga Se Cu Se Cu Se Ga Se Ga Se Cu Se Cu Se Ga Se Ga Se Cu Se Cu Se Ga Se Ga Se Cu Se Cu Se Ga Se Ga Se Cu Se Cu Se Ga Se Ga Se Cu Se Cu Se Ga Se Ga Se Cu Se Cu Se Ga Se Ga Se Cu Se Cu Se Ga Se Ga Se Cu Se Cu Se Ga Se Ga Se Cu Se Cu Se Ga Se Ga Se Cu Se Cu Se Ga Se Ga Se Cu Se Cu Se Ga Se Ga Se Cu Se Cu Se Ga Se Ga Se Cu Se Cu Se Ga Se Ga Se Cu Se Cu", "substrate_atoms": 128, "positions_from_the_learned_potential_A": [[6.06, 2.12, 6.53], [6.06, 5.45, 6.54], [3.85, 1.74, 7.51], [3.85, 5.8, 7.52], [0.17, 3.78, 7.57], [2.23, 3.77, 7.57], [6.32, 0.01, 7.99], [2.49, 15.11, 8.58], [5.78, 3.78, 9.47], [3.12, 3.78, 9.97], [5.47, 15.11, 10.4], [3.42, 15.11, 10.43], [0.33, 2.18, 11.08], [0.33, 5.37, 11.08], [2.78, 1.68, 11.44], [2.78, 5.88, 11.44], [6.02, 2.1, 13.56], [6.02, 5.45, 13.56], [3.58, 1.69, 13.88], [3.58, 5.87, 13.88], [0.17, 3.78, 14.59], [2.21, 3.78, 14.61], [6.47, 0.0, 14.92], [2.55, 0.0, 15.4], [5.79, 3.78, 16.45], [3.22, 3.78, 16.93], [5.45, 0.0, 17.25], [3.41, 0.0, 17.27], [0.34, 2.09, 17.97], [0.34, 5.47, 17.97], [2.78, 1.68, 18.29], [2.78, 5.88, 18.29], [6.02, 2.1, 20.42], [6.02, 5.45, 20.42], [3.58, 1.69, 20.74], [3.58, 5.87, 20.74], [0.17, 3.78, 21.44], [2.21, 3.78, 21.46], [6.47, 0.0, 21.78], [2.55, 0.0, 22.26], [5.79, 3.78, 23.31], [3.22, 3.78, 23.78], [5.45, 0.0, 24.1], [3.41, 0.0, 24.12], [0.34, 2.09, 24.83], [0.34, 5.47, 24.83], [2.78, 1.68, 25.15], [2.78, 5.88, 25.15], [6.02, 2.1, 27.27], [6.02, 5.45, 27.27], [3.54, 1.67, 27.64], [3.59, 6.08, 27.63], [0.19, 3.78, 28.29], [2.24, 3.84, 28.15], [0.29, 15.11, 28.58], [2.87, 14.94, 29.19], [5.91, 3.76, 30.21], [3.34, 3.44, 30.34], [5.81, 15.11, 31.11], [3.72, 15.09, 31.07], [0.67, 2.12, 31.69], [6.39, 6.03, 31.22], [3.15, 1.64, 32.04], [2.43, 5.77, 31.59], [6.06, 9.67, 6.53], [6.06, 13.01, 6.54], [3.85, 9.3, 7.51], [3.85, 13.36, 7.52], [0.17, 11.34, 7.57], [2.23, 11.33, 7.57], [6.32, 7.56, 7.99], [2.49, 7.56, 8.58], [5.78, 11.34, 9.47], [3.12, 11.33, 9.97], [5.47, 7.55, 10.4], [3.42, 7.56, 10.43], [0.33, 9.74, 11.08], [0.33, 12.93, 11.08], [2.78, 9.23, 11.44], [2.78, 13.44, 11.44], [6.02, 9.66, 13.56], [6.02, 13.01, 13.56], [3.58, 9.24, 13.88], [3.58, 13.43, 13.88], [0.17, 11.34, 14.59], [2.21, 11.34, 14.61], [6.47, 7.56, 14.92], [2.55, 7.56, 15.4], [5.79, 11.34, 16.45], [3.22, 11.34, 16.93], [5.45, 7.56, 17.25], [3.41, 7.56, 17.27], [0.34, 9.65, 17.97], [0.34, 13.02, 17.97], [2.78, 9.23, 18.29], [2.78, 13.44, 18.29], [6.02, 9.66, 20.42], [6.02, 13.01, 20.42], [3.58, 9.24, 20.74], [3.58, 13.43, 20.74], [0.17, 11.34, 21.44], [2.21, 11.34, 21.46], [6.47, 7.56, 21.78], [2.55, 7.56, 22.26], [5.79, 11.34, 23.31], [3.22, 11.34, 23.78], [5.45, 7.56, 24.1], [3.41, 7.56, 24.12], [0.34, 9.65, 24.83], [0.34, 13.02, 24.83], [2.78, 9.23, 25.15], [2.78, 13.44, 25.15], [6.02, 9.66, 27.27], [6.02, 13.01, 27.27], [3.58, 9.22, 27.57], [3.56, 13.2, 27.51], [0.14, 11.32, 28.33], [2.19, 11.3, 28.44], [6.06, 7.54, 28.69], [2.21, 7.67, 28.98], [5.8, 11.37, 30.2], [3.26, 11.24, 30.86], [4.98, 8.04, 30.89], [2.93, 7.68, 30.89], [5.84, 9.96, 32.71], [0.95, 13.04, 31.02], [2.0, 9.25, 31.93], [3.09, 13.46, 32.25], [1.49, 9.19, 58.27], [4.68, 5.76, 57.07], [2.36, 5.61, 57.26], [1.49, 7.68, 56.44], [5.73, 7.3, 55.63], [4.66, 9.42, 55.22], [2.48, 8.72, 54.48], [1.38, 10.74, 53.87], [3.48, 5.21, 53.19], [2.39, 7.26, 52.58], [2.33, 11.75, 51.92], [5.62, 8.78, 51.28], [3.39, 8.26, 50.62], [2.38, 10.33, 50.02], [4.5, 4.75, 49.35], [3.45, 6.8, 48.74], [3.41, 11.27, 48.08], [0.18, 8.29, 47.46], [4.45, 7.75, 46.79], [3.41, 9.81, 46.15], [1.19, 9.29, 45.5], [4.5, 6.32, 44.89], [2.29, 5.78, 44.23], [1.24, 7.83, 43.62], [5.53, 7.27, 42.96], [4.46, 9.32, 42.33], [2.24, 8.77, 41.67], [1.2, 10.84, 41.03], [3.3, 5.28, 40.38], [2.29, 7.35, 39.77], [2.24, 11.85, 39.1], [5.56, 8.85, 38.57], [3.35, 8.38, 37.94], [2.26, 10.39, 37.2], [4.34, 4.73, 36.52], [3.47, 6.94, 36.03], [3.18, 11.36, 35.21], [3.71, 3.06, 34.89], [4.48, 7.49, 33.99], [3.27, 9.51, 33.75], [3.65, 14.23, 58.27], [0.36, 10.79, 57.07], [4.53, 10.65, 57.26], [3.66, 12.71, 56.44], [1.4, 12.34, 55.63], [0.34, 14.46, 55.22], [4.64, 13.76, 54.48], [3.54, 0.66, 53.87], [5.64, 10.25, 53.19], [4.55, 12.3, 52.58], [4.49, 1.68, 51.92], [1.29, 13.82, 51.28], [5.56, 13.3, 50.62], [4.55, 0.25, 50.02], [0.17, 9.79, 49.35], [5.61, 11.84, 48.74], [5.57, 1.2, 48.08], [2.34, 13.33, 47.46], [0.12, 12.78, 46.79], [5.57, 14.85, 46.15], [3.35, 14.33, 45.5], [0.17, 11.36, 44.89], [4.45, 10.82, 44.23], [3.4, 12.87, 43.62], [1.2, 12.3, 42.96], [0.13, 14.35, 42.33], [4.4, 13.81, 41.67], [3.36, 0.77, 41.03], [5.46, 10.32, 40.38], [4.45, 12.38, 39.77], [4.41, 1.77, 39.1], [1.17, 13.91, 38.42], [5.39, 13.42, 37.82], [4.22, 0.28, 37.15], [6.48, 9.98, 36.72], [5.41, 11.97, 35.9], [5.18, 1.2, 35.11], [6.25, 8.48, 35.03], [6.42, 12.45, 33.83], [5.68, 14.67, 33.4], [5.82, 4.15, 58.27], [2.52, 0.72, 57.07], [0.2, 0.57, 57.26], [5.82, 2.64, 56.44], [3.57, 2.26, 55.63], [2.5, 4.38, 55.22], [0.32, 3.69, 54.48], [5.7, 5.7, 53.87], [1.31, 0.17, 53.19], [0.23, 2.22, 52.58], [0.17, 6.72, 51.92], [3.46, 3.75, 51.28], [1.23, 3.22, 50.62], [0.22, 5.29, 50.02], [2.34, 14.83, 49.35], [1.29, 1.77, 48.74], [1.25, 6.24, 48.08], [4.51, 3.25, 47.46], [2.28, 2.71, 46.79], [1.25, 4.78, 46.15], [5.51, 4.25, 45.5], [2.34, 1.28, 44.89], [0.13, 0.74, 44.23], [5.57, 2.8, 43.62], [3.36, 2.23, 42.96], [2.3, 4.28, 42.33], [0.08, 3.74, 41.67], [5.53, 5.81, 41.03], [1.14, 0.24, 40.38], [0.13, 2.31, 39.77], [0.08, 6.81, 39.1], [3.38, 3.83, 38.49], [1.14, 3.25, 37.87], [0.07, 5.29, 37.21], [2.01, 14.87, 36.35], [0.89, 1.9, 35.89], [1.15, 6.63, 35.52], [2.09, 13.43, 34.37], [1.52, 3.22, 34.05], [1.69, 5.52, 33.58]], "relaxed_positions_A": [[6.06, 2.12, 6.53], [6.06, 5.45, 6.54], [3.85, 1.74, 7.51], [3.85, 5.8, 7.52], [0.17, 3.78, 7.57], [2.23, 3.77, 7.57], [6.32, 0.01, 7.99], [2.49, 15.11, 8.58], [5.78, 3.78, 9.47], [3.12, 3.78, 9.97], [5.47, 15.11, 10.4], [3.42, 15.11, 10.43], [0.33, 2.18, 11.08], [0.33, 5.37, 11.08], [2.78, 1.68, 11.44], [2.78, 5.88, 11.44], [6.02, 2.1, 13.56], [6.02, 5.45, 13.56], [3.58, 1.69, 13.88], [3.58, 5.87, 13.88], [0.17, 3.78, 14.59], [2.21, 3.78, 14.61], [6.47, 0.0, 14.92], [2.55, 0.0, 15.4], [5.79, 3.78, 16.45], [3.22, 3.78, 16.93], [5.45, 0.0, 17.25], [3.41, 0.0, 17.27], [0.34, 2.09, 17.97], [0.34, 5.47, 17.97], [2.78, 1.68, 18.29], [2.78, 5.88, 18.29], [6.02, 2.1, 20.42], [6.02, 5.45, 20.42], [3.58, 1.69, 20.74], [3.58, 5.87, 20.74], [0.17, 3.78, 21.44], [2.21, 3.78, 21.46], [6.47, 0.0, 21.78], [2.55, 0.0, 22.26], [5.79, 3.78, 23.31], [3.22, 3.78, 23.78], [5.45, 0.0, 24.1], [3.41, 0.0, 24.12], [0.34, 2.09, 24.83], [0.34, 5.47, 24.83], [2.78, 1.68, 25.15], [2.78, 5.88, 25.15], [6.02, 2.1, 27.27], [6.02, 5.45, 27.27], [3.56, 1.66, 27.62], [3.61, 6.0, 27.63], [0.19, 3.78, 28.3], [2.24, 3.81, 28.15], [0.25, 15.11, 28.58], [2.83, 14.95, 29.16], [5.96, 3.72, 30.23], [3.38, 3.59, 30.36], [5.78, 15.09, 31.06], [3.69, 15.11, 31.03], [0.59, 1.99, 31.86], [6.43, 6.03, 31.21], [3.14, 1.67, 31.98], [2.45, 5.77, 31.61], [6.06, 9.67, 6.53], [6.06, 13.01, 6.54], [3.85, 9.3, 7.51], [3.85, 13.36, 7.52], [0.17, 11.34, 7.57], [2.23, 11.33, 7.57], [6.32, 7.56, 7.99], [2.49, 7.56, 8.58], [5.78, 11.34, 9.47], [3.12, 11.33, 9.97], [5.47, 7.55, 10.4], [3.42, 7.56, 10.43], [0.33, 9.74, 11.08], [0.33, 12.93, 11.08], [2.78, 9.23, 11.44], [2.78, 13.44, 11.44], [6.02, 9.66, 13.56], [6.02, 13.01, 13.56], [3.58, 9.24, 13.88], [3.58, 13.43, 13.88], [0.17, 11.34, 14.59], [2.21, 11.34, 14.61], [6.47, 7.56, 14.92], [2.55, 7.56, 15.4], [5.79, 11.34, 16.45], [3.22, 11.34, 16.93], [5.45, 7.56, 17.25], [3.41, 7.56, 17.27], [0.34, 9.65, 17.97], [0.34, 13.02, 17.97], [2.78, 9.23, 18.29], [2.78, 13.44, 18.29], [6.02, 9.66, 20.42], [6.02, 13.01, 20.42], [3.58, 9.24, 20.74], [3.58, 13.43, 20.74], [0.17, 11.34, 21.44], [2.21, 11.34, 21.46], [6.47, 7.56, 21.78], [2.55, 7.56, 22.26], [5.79, 11.34, 23.31], [3.22, 11.34, 23.78], [5.45, 7.56, 24.1], [3.41, 7.56, 24.12], [0.34, 9.65, 24.83], [0.34, 13.02, 24.83], [2.78, 9.23, 25.15], [2.78, 13.44, 25.15], [6.02, 9.66, 27.27], [6.02, 13.01, 27.27], [3.57, 9.3, 27.58], [3.57, 13.19, 27.51], [0.14, 11.32, 28.33], [2.19, 11.31, 28.48], [6.15, 7.55, 28.7], [2.27, 7.64, 28.93], [5.81, 11.33, 30.2], [3.3, 11.25, 30.92], [5.0, 8.05, 30.88], [2.97, 7.67, 30.86], [5.84, 10.01, 32.85], [0.93, 13.02, 31.01], [1.99, 9.24, 31.84], [3.04, 13.49, 32.23], [1.47, 9.21, 58.28], [4.66, 5.78, 57.08], [2.34, 5.63, 57.27], [1.47, 7.7, 56.46], [5.71, 7.32, 55.65], [4.64, 9.45, 55.24], [2.46, 8.75, 54.49], [1.35, 10.76, 53.89], [3.45, 5.24, 53.21], [2.37, 7.28, 52.59], [2.31, 11.78, 51.93], [5.6, 8.81, 51.29], [3.37, 8.28, 50.64], [2.36, 10.35, 50.03], [4.48, 4.78, 49.36], [3.43, 6.83, 48.76], [3.39, 11.3, 48.09], [0.16, 8.31, 47.47], [4.43, 7.77, 46.8], [3.39, 9.84, 46.16], [1.16, 9.31, 45.51], [4.48, 6.34, 44.9], [2.27, 5.81, 44.24], [1.22, 7.86, 43.63], [5.51, 7.29, 42.97], [4.44, 9.34, 42.34], [2.22, 8.8, 41.68], [1.18, 10.87, 41.04], [3.28, 5.3, 40.39], [2.27, 7.37, 39.78], [2.22, 11.87, 39.11], [5.53, 8.87, 38.57], [3.33, 8.4, 37.95], [2.26, 10.41, 37.21], [4.34, 4.75, 36.54], [3.48, 6.96, 36.05], [3.17, 11.36, 35.19], [3.72, 3.11, 34.89], [4.5, 7.57, 34.0], [3.21, 9.53, 33.68], [3.63, 14.25, 58.28], [0.34, 10.82, 57.08], [4.51, 10.67, 57.27], [3.64, 12.74, 56.46], [1.38, 12.36, 55.65], [0.32, 14.48, 55.24], [4.62, 13.79, 54.49], [3.52, 0.69, 53.89], [5.62, 10.27, 53.21], [4.53, 12.32, 52.59], [4.47, 1.7, 51.93], [1.27, 13.85, 51.29], [5.54, 13.32, 50.64], [4.53, 0.27, 50.03], [0.15, 9.81, 49.36], [5.59, 11.87, 48.76], [5.55, 1.22, 48.09], [2.32, 13.35, 47.47], [0.1, 12.81, 46.8], [5.55, 14.88, 46.16], [3.33, 14.35, 45.51], [0.15, 11.38, 44.9], [4.43, 10.84, 44.24], [3.38, 12.9, 43.63], [1.18, 12.33, 42.97], [0.11, 14.38, 42.34], [4.38, 13.84, 41.68], [3.34, 0.79, 41.04], [5.44, 10.34, 40.39], [4.43, 12.41, 39.78], [4.39, 1.8, 39.11], [1.13, 13.92, 38.45], [5.36, 13.43, 37.83], [4.2, 0.31, 37.17], [6.46, 10.03, 36.75], [5.4, 12.01, 35.89], [5.17, 1.23, 35.12], [6.27, 8.5, 35.09], [6.41, 12.53, 33.82], [5.73, 14.77, 33.39], [5.8, 4.17, 58.28], [2.5, 0.74, 57.08], [0.18, 0.59, 57.27], [5.8, 2.66, 56.46], [3.55, 2.28, 55.65], [2.48, 4.41, 55.24], [0.3, 3.71, 54.49], [5.68, 5.72, 53.89], [1.29, 0.2, 53.21], [0.21, 2.24, 52.59], [0.15, 6.74, 51.93], [3.44, 3.77, 51.29], [1.21, 3.24, 50.64], [0.2, 5.31, 50.03], [2.32, 14.85, 49.36], [1.27, 1.79, 48.76], [1.23, 6.26, 48.09], [4.49, 3.27, 47.47], [2.26, 2.73, 46.8], [1.23, 4.8, 46.16], [5.49, 4.27, 45.51], [2.32, 1.3, 44.9], [0.11, 0.77, 44.24], [5.55, 2.82, 43.63], [3.34, 2.25, 42.97], [2.28, 4.3, 42.34], [0.06, 3.76, 41.68], [5.51, 5.83, 41.04], [1.12, 0.26, 40.39], [0.11, 2.33, 39.78], [0.06, 6.84, 39.11], [3.36, 3.85, 38.5], [1.12, 3.26, 37.89], [0.07, 5.3, 37.23], [1.98, 14.88, 36.37], [0.89, 1.92, 35.9], [1.16, 6.64, 35.52], [2.09, 13.44, 34.41], [1.52, 3.23, 34.05], [1.63, 5.52, 33.57]], "largest_force_eV_per_A": 0.04}, "notes_on_the_results": {"warnings": ["The interface has rearranged, moving an atom of Ag in Ag₃PS₄ by 1.6 Å. The work includes that, and another search could end elsewhere."]}, "run_times": ["structure search with the learned potential PET-MAD and D3 (248 atoms): 524 s on 16 vCPUs (AMD EPYC).", "r²SCAN+rVV10 potentials and edges of a bulk crystal in our DFT code, 2 runs (8 to 16 atoms): 7 to 18 s each on 16 vCPUs (AMD EPYC, Intel Xeon).", "HSE06 band edges of a bulk crystal in our DFT code, 2 runs (8 to 16 atoms): 8 to 14 s each on 16 vCPUs (AMD EPYC).", "r²SCAN+rVV10 relaxation of a slab in our DFT code, 2 runs (248 atoms): 711 to 865 s each on 60 vCPUs (AMD EPYC, Intel Xeon).", "r²SCAN+rVV10 single point of a slab in our DFT code, 2 runs (248 atoms): 305 to 354 s each on 60 vCPUs (AMD EPYC).", "r²SCAN+rVV10 relaxation of a slab in our DFT code, 3 runs (120 to 128 atoms): 333 to 476 s each on 16 vCPUs (Intel Xeon).", "r²SCAN+rVV10 single point of a slab in our DFT code, 3 runs (120 to 128 atoms): 116 to 632 s each on 16 vCPUs (AMD EPYC, Intel Xeon)."]}